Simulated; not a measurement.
{"formula": "Pd3BiSb2", "space_group": "Cmcm", "property": "orbital make-up of the electronic states", "method": {"name": "r²SCAN, with Löwdin's projections of the states", "program": "our DFT code", "known_error": "In our tests on 61 crystals, our DFT code and VASP agreed within 0.05 eV on a centre and 1 point on a share nine times in ten, but another choice of orbitals often changes a share by 10 to 60% of itself, and typically moves a centre by 0.1 eV, or by 0.3 for an early metal's d and 0.7 for a metal's p."}, "notes": ["Our DFT code projects the states on free atoms' orbitals, made orthogonal by Löwdin's method, and our own script averages over energy, so counts and shares are approximate.", "A shell's centre is the mean energy of the middle 80% of its filled states, over all its element's atoms, and its marks are the means around their 10% and 90% points. Its count includes its share of the bonds, so a formally empty shell has one too.", "Energies are from the Fermi level, and states are counted down to −12 eV, or −17 for Bi 6s, Bi 6p, Sb 5s and Sb 5p. A shell may have gaps between its marks, so its centre is a mean and needn't be a level. Weight in a distant band can pull a mark far out, and the centre too.", "Densities of states are of both spins, and are converged to about 5%, except beside narrow peaks and in dips. Those at the Fermi level are averaged over about 0.1 eV, so beside a steep edge they take in its tail.", "The rest of the states lies in shells that aren't named, such as most elements' outer s, or in no orbital, as between the atoms. Most metals' empty p shells aren't projected on, so their neighbours' counts and shares take in part of that weight.", "These states are calculated without spin–orbit coupling, which would split Bi 6p and Sb 5p."], "structure": {"cell": {"a": 12.437, "b": 7.222, "c": 5.683}, "sites": [["Pd", "4a", 0, 0, 0], ["Pd", "8e", 0.3212, 0, 0], ["Bi", "4c", 0, 0.3405, 0.25], ["Sb", "8g", 0.1625, 0.8272, 0.25]], "relaxed_in": "r²SCAN", "starting_structure": "a guess, made by putting other elements into another crystal's structure, and relaxing or resizing it with learned potentials"}, "values": {"filled_shells": {"Pd 4d": {"electrons_per_atom": 9.3, "centre_eV": -3.43, "lower_mark_eV": -5.0, "upper_mark_eV": -1.8}, "Bi 6s": {"electrons_per_atom": 1.8, "centre_eV": -11.06, "lower_mark_eV": -12.3, "upper_mark_eV": -4.5}, "Bi 6p": {"electrons_per_atom": 3.1, "centre_eV": -3.32, "lower_mark_eV": -5.9, "upper_mark_eV": -0.6}, "Sb 5s": {"electrons_per_atom": 1.7, "centre_eV": -9.63, "lower_mark_eV": -10.8, "upper_mark_eV": -3.2}, "Sb 5p": {"electrons_per_atom": 3.2, "centre_eV": -3.58, "lower_mark_eV": -5.7, "upper_mark_eV": -0.7}}, "states_at_the_fermi_level_per_eV_per_atom": 0.42, "mean_states_per_eV_per_atom_in_ranges_from_the_fermi_level": {"−1.5 to 0 eV": 0.52, "−0.3 to 0 eV": 0.46, "0 to 0.3 eV": 0.42, "0 to 1.5 eV": 0.41}, "shares_at_the_fermi_level_percent": {"Sb 5p": 37, "Pd 4d": 29, "Bi 6p": 20, "Sb 5s": 6, "Bi 6s": 2, "the rest": 6}, "states_at_the_fermi_level_per_eV_per_atom_of_its_element": {"Pd 4d": 0.24, "Bi 6s": 0.061, "Bi 6p": 0.5, "Sb 5s": 0.079, "Sb 5p": 0.47}}, "ground_state": {"method": "r²SCAN", "program": "our DFT code", "energy_above_hull_meV_per_atom": 1, "magnetic_order": "none"}, "notes_on_the_results": {"notes": ["Within 1.5 eV of the Fermi level the density of states, per eV and atom and averaged over about 0.1 eV, is highest (0.60) at −0.85 eV. Within 1.5 eV of the Fermi level it is lowest (0.33) at +1.10 eV."]}, "run_times": {"this_property": ["Our DFT code, r²SCAN single point with density of states (12 atoms, 6×6×6 k-mesh, 1,452-point k-mesh for the density of states): 43 s on 16 vCPUs (AMD EPYC)."]}}